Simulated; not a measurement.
{"formula": "V12NiSn3", "space_group": "Pmmm", "property": "plasma frequency and Fermi velocity", "method": {"name": "r²SCAN", "program": "The DFT code and BoltzTraP2 26.3.1", "known_error": "In our tests on 28 metals, its plasma frequencies missed the measured ones by 13% in the median and were mostly too high, most of all in the magnets Fe and FeSn, at 1.7 and 2.6 times the measured."}, "notes": ["BoltzTraP2 interpolated the bands from 1178 irreducible k-points. The sums over the Fermi surface are at 300 K, without spin–orbit coupling, averaged over magnetic domains. The plasma frequency is Drude's, unscreened. All electrons are taken to have one mean free path λ, which isn't calculated. Correlations that make electrons heavier are left out.", "These are the figures of the magnetic order that is given, and can change much with that order.", "The remaining notes are on the crystal's structure and ground state.", "r²SCAN can give a metal moments that are too large, or that the real one lacks, and can choose the wrong order."], "caution": "The crystal's structure or ground state is in some doubt; see the notes after the results.", "structure": {"cell": {"a": 4.912, "b": 4.923, "c": 9.857}, "sites": [["V", "2m", 0, 0.2633, 0], ["V", "2n", 0, 0.2462, 0.5], ["V", "2s", 0.5, 0, 0.1163], ["V", "2s", 0.5, 0, 0.3715], ["V", "4x", 0.256, 0.5, 0.2355], ["Ni", "1f", 0.5, 0.5, 0], ["Sn", "1h", 0.5, 0.5, 0.5], ["Sn", "2q", 0, 0, 0.2484]], "relaxed_in": "r²SCAN", "starting_structure": "a guess, made by putting other elements into a known structure and scaling its cell"}, "values": {"plasma_frequency_eV": 1.21, "rms_fermi_velocity_1e5_m_per_s": 0.95, "resistivity_times_mean_free_path_1e-16_ohm_m2": 35.1, "lowest_plasma_frequency_eV": 1.19, "highest_plasma_frequency_eV": 1.23, "resistivity_times_mean_free_path_along_best_axis_1e-16_ohm_m2": 34.3, "resistivity_times_mean_free_path_along_worst_axis_1e-16_ohm_m2": 35.7}, "ground_state": {"method": "r²SCAN", "program": "dft", "energy_above_hull_meV_per_atom": 57, "magnetic_order": "antiferromagnetic"}, "notes_on_the_results": {"notes": ["The plasma frequency is 1.23 eV along b, 1.21 along a and 1.19 along c, with a root mean square of 1.21. On their own k-mesh, these sums have 0.92 states per eV and atom at the Fermi level.", "The resistivity times λ is 34.3 × 10⁻¹⁶ Ω m² along c, 35.2 along b and 35.7 along a, with a harmonic mean of 35.1.", "The remaining notes are on the crystal's structure and ground state.", "In its magnetic order, a distortion strains the crystal by up to 0.3% and shifts atoms by up to 0.08 Å, which is averaged out in the structure that is given."]}, "run_times": {"this_property": ["r²SCAN single point with band energies, 7 runs (16 atoms, 384 k-points, spin-polarised): from 1.8 min (bands at 148 k-points) to 5.7 min (bands at 393 k-points) on 16 vCPUs, summing to 24 min.", "BoltzTraP2, band interpolation and Boltzmann transport, 3 runs (16 atoms, 20 bands): from 7 s (148 irreducible k-points) to 14 s (1,178 irreducible k-points) on 4 vCPUs (AMD EPYC), summing to 29 s.", "Together these used 6.3 vCPU-hours."]}}